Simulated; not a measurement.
{"material": "Fm-3m NbC(100) on I-42d CuGaSe₂(110)", "family": "metals on semiconductors and insulators", "design": {"substrate": "CuGaSe2", "film": "NbC", "fit": 1}, "method": "One abrupt interface between two stoichiometric slabs in vacuum, at 0 K, with the film strained to the substrate. Indices are on the axes of each space group's standard setting. Each crystal was relaxed beforehand in r²SCAN+rVV10 in VASP. The learned potential PET-MAD ranked its faces and endings, and with D3 chose the arrangement, and but for magnetic metals and some other magnets set the film's thinning and inner displacements and each slab's far face, which DFT holds as they are. r²SCAN+rVV10 in our DFT code (PAW, 480 eV, dipole correction) relaxed up to 6 Å on each side of the interface, and the same atoms of each slab alone, for up to three pairs of endings. The values are those of the pair with the highest work of separation less the cost of its two cuts, which is the potential's less what the bare slabs gain in DFT. Band edges are those of the unstrained bulk crystals in HSE06, plus any spin–orbit shift from r²SCAN in VASP, lined up by the atoms' potentials in each slab's middle, and followed to the interface along any field there.", "check_against_measurements": {"summary": "The barriers were compared with published measurements on 249 pairs, whatever face was measured and with a pair's two barriers related by its measured gap, and were 0.45 eV off for electrons and 0.53 for holes (root mean square), with the largest misses on wide gaps. Their differences between two substrates under one metal beat predicting none, though for electrons only narrowly without the gaps of over 5 eV, but those between two metals on one substrate didn't: they were 0.44 eV off against 0.38, though 70% of those measured at 0.2 eV or more had the right sign. The works were compared with those of 62 pairs, mostly from liquid drops on ceramics or glass and then raised by 28% (the median by which the solid metals' calculated surface energies exceed their liquids' measured surface tensions), and were 0.76 J/m² too high on average, most of all on nitrides, SiC and diamond, and their differences were worse than predicting none (1.04 against 0.54 J/m²). The dipole is unchecked. Where two metals' barriers were calculated to differ by 0.65 eV or more, the measured difference was typically a third of that, so a ranking of metals is the calculation's, and may not hold in real contacts. The 25 electron barriers that were calculated at 0.6 eV or less, with 1.5 eV or more for holes, were 0.5 eV too low on average. About a fifth of the library was added after this comparison: most of its magnets, ordered alloys and semimetals, every crystal of over 24 atoms, and those with Pr, Nd or a noble gas. Eleven electron barriers with those metals, seven of them Cr's, were then 0.77 eV off, or 0.43 without Cr on BN, which was 2.2 eV too low. Three more were stopped unfinished.", "properties": {"electron barrier": {"bar": "missed, with an error in a change of substrate of 0.63 eV, against a bar of 0.40 and 1.31 for predicting no change", "least_change_taken_as_resolved": "0.65 eV"}, "hole barrier": {"bar": "missed, with an error in a change of substrate of 0.80 eV, against a bar of 0.40 and 1.71 for predicting no change", "least_change_taken_as_resolved": "0.8 eV"}}, "failed": {"a barrier's change between two metals on one substrate": "an error of 0.44 eV, against a bar of 0.40 and 0.38 for predicting no change", "work of separation": "an error in a change of 1.04 J/m², against a bar of 0.45 and 0.54 for predicting no change"}}, "warnings": ["Nothing tests how far the two crystals would react in time, or whether this interface could be grown. Other faces, endings or oxygen contents can give very different values."], "caution": "Some of these results are doubtful; see the notes after them.", "substrate": {"formula": "CuGaSe2", "space_group": "I-42d", "lattice_lengths_A": [5.594, 5.594, 11.04], "face": "(110)", "cells_in_the_ending": 1, "outer_planes_before_relaxing": "CuGaSe₂, CuGaSe₂ at 2.0 Å", "on_the_relaxed_bare_face": "each element's outermost atom lies at a depth of 0.0 Å for Se, 0.9 Å for Ga and 0.9 Å for Cu", "hse06_gap_eV": 1.36, "r2scan_rvv10_gap_without_spin_orbit_coupling_eV": 0.59, "spin_orbit_coupling_included": true, "bare_ionisation_energy_eV": 5.59, "bare_electron_affinity_eV": 4.23}, "film": {"formula": "NbC", "space_group": "Fm-3m", "lattice_lengths_A": [4.475, 4.475, 4.475], "face": "(100)", "cells_in_the_ending": 1, "outer_planes_before_relaxing": "NbC, NbC at 2.2 Å", "on_the_relaxed_bare_face": "each element's outermost atom lies at a depth of 0.0 Å for C and 0.2 Å for Nb", "note": "The lattice lengths are the unstrained crystal's, and the bare levels the strained film's.", "bare_work_function_eV": 3.68}, "fit": "9 cells of NbC(100) on 2 of CuGaSe₂(110), with [01-3] along [1-11], in 87.3 Å² and 204 atoms; the film is strained by +1.2% and −4.3% in the plane and +0.6% along its normal", "values": {"electron_barrier_eV": 0.73, "hole_barrier_eV": 0.63, "work_of_separation_J_per_m2": 0.75, "shortest_distance_across_A": 2.03, "interface_dipole_eV": -1.28}, "standard_errors": {}, "definitions": {"electron_barrier_eV": "The substrate's conduction edge less the Fermi level.", "hole_barrier_eV": "The Fermi level less the substrate's valence edge.", "work_of_separation_J_per_m2": "The energy to part the interface into two relaxed slabs, with the film still strained.", "shortest_distance_across_A": "The shortest distance between an atom of the substrate and one of the film.", "interface_dipole_eV": "How far joining raises the film's levels against the substrate's, from where a common vacuum level puts them."}, "search": ["the learned potential PET-MAD, with D3's dispersion, relaxed 32 placings, and has a work of separation of 0.80 J/m² for this one", "CuGaSe₂ ends, before relaxing and in one cell of its face, in CuGaSe₂, CuGaSe₂ at 2.0 Å", "NbC ends, before relaxing and in one cell of its face, in NbC, NbC at 2.2 Å"], "other_endings": [], "bonding": "shortest distance across 2.03 Å (C–Cu, the film's atom first); contacts within 1.17 times their covalent radii and 0.7 Å of both atoms' shortest: C–Cu 2.3 per nm² at 2.03–2.15 Å, C–Ga 1.1 per nm² at 2.12 Å, Nb–Ga 1.1 per nm² at 2.68 Å, Nb–Se 5.7 per nm² at 2.77–3.22 Å", "structure": {"cell_A": [[6.791, 0.0, 0.0], [2.425, 12.862, 0.0], [0.0, 0.0, 50.4]], "symbols": "Se Cu Ga Se Se Cu Ga Se Se Cu Ga Se Se Cu Ga Se Se Cu Ga Se Se Cu Ga Se Se Cu Ga Se Se Cu Ga Se Se Cu Ga Se Se Cu Ga Se Se Cu Ga Se Se Cu Ga Se Se Cu Ga Se Se Cu Ga Se Se Cu Ga Se Se Cu Ga Se Se Cu Ga Se Se Cu Ga Se Se Cu Ga Se Se Cu Ga Se Se Cu Ga Se Se Cu Ga Se Se Cu Ga Se Se Cu Ga Se Nb C Nb C Nb C Nb C Nb C Nb C Nb C Nb C Nb C Nb C Nb C Nb C Nb C Nb C Nb C Nb C Nb C Nb C Nb C Nb C Nb C Nb C Nb C Nb C Nb C Nb C Nb C Nb C Nb C Nb C Nb C Nb C Nb C Nb C Nb C Nb C Nb C Nb C Nb C Nb C Nb C Nb C Nb C Nb C Nb C Nb C Nb C Nb C Nb C Nb C Nb C Nb C Nb C Nb C", "substrate_atoms": 96, "positions_from_the_learned_potential_A": [[5.64, 5.7, 7.59], [5.3, 3.41, 8.2], [3.08, 0.39, 8.17], [3.39, 2.47, 7.25], [6.89, 2.42, 9.6], [2.5, 3.03, 9.39], [6.72, 0.0, 9.59], [2.31, 5.52, 9.6], [3.44, 2.4, 11.54], [5.81, 12.85, 11.55], [5.72, 3.23, 11.56], [5.72, 5.65, 11.58], [2.34, 5.64, 13.52], [6.79, 0.0, 13.54], [2.3, 3.22, 13.54], [6.81, 2.4, 13.55], [5.72, 5.61, 15.5], [5.7, 3.22, 15.52], [3.4, 0.0, 15.52], [3.43, 2.42, 15.53], [6.83, 2.42, 17.48], [2.3, 3.22, 17.49], [6.79, 0.0, 17.49], [2.33, 5.61, 17.51], [3.42, 2.4, 19.46], [3.4, 0.0, 19.47], [5.7, 3.22, 19.47], [5.74, 5.64, 19.49], [2.34, 5.64, 21.44], [6.79, 0.0, 21.45], [2.3, 3.22, 21.45], [6.81, 2.4, 21.47], [5.72, 5.61, 23.41], [5.7, 3.22, 23.43], [3.4, 0.0, 23.43], [3.43, 2.42, 23.44], [6.86, 2.46, 25.38], [2.37, 3.15, 25.49], [0.09, 0.04, 25.46], [2.29, 5.56, 25.4], [3.5, 2.32, 27.42], [6.07, 12.82, 27.43], [5.7, 3.27, 27.37], [5.53, 5.67, 27.56], [1.97, 5.5, 29.15], [3.09, 12.61, 29.63], [2.39, 3.18, 29.45], [7.01, 2.16, 29.08], [3.46, 12.13, 7.59], [3.11, 9.84, 8.2], [7.68, 6.82, 8.17], [8.0, 8.9, 7.25], [4.71, 8.85, 9.6], [7.11, 9.46, 9.39], [4.54, 6.43, 9.59], [6.91, 11.95, 9.6], [8.05, 8.83, 11.54], [8.0, 6.42, 11.55], [3.54, 9.66, 11.56], [3.54, 12.08, 11.58], [6.95, 12.07, 13.52], [4.61, 6.43, 13.54], [6.91, 9.65, 13.54], [4.63, 8.83, 13.55], [3.54, 12.05, 15.5], [3.52, 9.65, 15.52], [8.0, 6.43, 15.52], [8.04, 8.85, 15.53], [4.65, 8.85, 17.48], [6.91, 9.65, 17.49], [4.61, 6.43, 17.49], [6.93, 12.05, 17.51], [8.03, 8.83, 19.46], [8.0, 6.43, 19.47], [3.52, 9.65, 19.47], [3.56, 12.07, 19.49], [6.95, 12.07, 21.44], [4.61, 6.43, 21.45], [6.91, 9.65, 21.45], [4.63, 8.83, 21.47], [3.54, 12.05, 23.41], [3.52, 9.65, 23.43], [8.0, 6.43, 23.43], [8.04, 8.85, 23.44], [4.63, 8.8, 25.33], [6.85, 9.67, 25.34], [4.57, 6.39, 25.44], [7.02, 12.05, 25.38], [7.94, 8.79, 27.25], [7.76, 6.42, 27.19], [3.41, 9.59, 27.25], [3.8, 12.0, 27.35], [7.51, 12.06, 29.16], [4.07, 6.5, 29.7], [7.04, 9.65, 29.35], [4.48, 8.93, 29.23], [5.02, 8.54, 42.92], [3.0, 7.82, 43.15], [3.0, 7.82, 40.78], [5.02, 8.54, 40.84], [5.02, 8.54, 38.57], [3.0, 7.82, 38.57], [3.0, 7.81, 36.29], [5.02, 8.54, 36.38], [5.03, 8.56, 34.17], [3.0, 7.84, 34.08], [3.02, 7.87, 31.99], [5.05, 8.51, 31.95], [6.31, 11.4, 42.92], [4.29, 10.68, 43.15], [4.29, 10.68, 40.78], [6.31, 11.4, 40.84], [6.31, 11.4, 38.57], [4.29, 10.68, 38.57], [4.28, 10.71, 36.28], [6.31, 11.4, 36.35], [6.31, 11.38, 34.1], [4.28, 10.7, 34.04], [4.29, 10.63, 31.91], [6.27, 11.36, 31.83], [2.27, 9.97, 42.92], [7.04, 9.25, 43.15], [7.04, 9.25, 40.78], [2.27, 9.97, 40.84], [2.27, 9.97, 38.57], [7.04, 9.25, 38.57], [7.04, 9.27, 36.33], [2.27, 9.97, 36.34], [2.24, 10.02, 34.09], [7.05, 9.24, 34.14], [7.06, 9.2, 31.99], [2.26, 9.94, 31.76], [5.18, 1.39, 42.92], [3.16, 0.68, 43.15], [3.16, 0.68, 40.78], [5.18, 1.39, 40.84], [5.18, 1.39, 38.57], [3.16, 0.68, 38.57], [3.15, 0.68, 36.24], [5.17, 1.4, 36.33], [5.2, 1.38, 34.05], [3.14, 0.68, 34.0], [3.16, 0.65, 31.9], [5.15, 1.41, 31.75], [3.56, 12.83, 42.92], [8.33, 12.11, 43.15], [8.33, 12.11, 40.78], [3.56, 12.83, 40.84], [3.56, 12.82, 38.57], [8.33, 12.11, 38.57], [8.33, 12.13, 36.26], [3.56, 12.83, 36.29], [3.52, 12.84, 34.0], [8.31, 12.12, 34.01], [8.27, 12.08, 31.81], [3.55, 12.79, 31.58], [6.47, 4.25, 42.92], [4.45, 3.54, 43.15], [4.45, 3.54, 40.78], [6.47, 4.25, 40.84], [6.48, 4.25, 38.57], [4.45, 3.54, 38.57], [4.45, 3.53, 36.25], [6.47, 4.25, 36.34], [6.51, 4.22, 34.08], [4.45, 3.54, 34.03], [4.47, 3.57, 31.94], [6.47, 4.28, 31.74], [2.43, 2.82, 42.92], [0.41, 2.11, 43.15], [0.41, 2.11, 40.78], [2.43, 2.82, 40.84], [2.43, 2.82, 38.57], [0.41, 2.11, 38.57], [0.4, 2.11, 36.25], [2.43, 2.82, 36.28], [2.4, 2.86, 33.99], [0.41, 2.1, 34.01], [7.15, 2.14, 31.81], [2.46, 2.82, 31.5], [7.77, 7.11, 42.92], [5.75, 6.39, 43.15], [5.75, 6.39, 40.78], [7.77, 7.11, 40.84], [7.77, 7.11, 38.57], [5.75, 6.39, 38.57], [5.75, 6.38, 36.29], [7.76, 7.12, 36.36], [7.78, 7.1, 34.13], [5.74, 6.38, 34.09], [5.77, 6.4, 32.02], [7.77, 7.13, 31.78], [3.73, 5.68, 42.92], [1.7, 4.97, 43.15], [1.7, 4.97, 40.78], [3.72, 5.68, 40.84], [3.73, 5.68, 38.57], [1.71, 4.96, 38.57], [1.7, 4.96, 36.27], [3.72, 5.67, 36.33], [3.71, 5.68, 34.1], [1.71, 4.98, 34.04], [1.68, 5.07, 31.84], [3.77, 5.72, 31.66]], "relaxed_positions_A": [[5.64, 5.7, 7.59], [5.3, 3.41, 8.2], [3.08, 0.39, 8.17], [3.39, 2.47, 7.25], [6.89, 2.42, 9.6], [2.5, 3.03, 9.39], [6.72, 0.0, 9.59], [2.31, 5.52, 9.6], [3.44, 2.4, 11.54], [5.81, 12.85, 11.55], [5.72, 3.23, 11.56], [5.72, 5.65, 11.58], [2.34, 5.64, 13.52], [6.79, 0.0, 13.54], [2.3, 3.22, 13.54], [6.81, 2.4, 13.55], [5.72, 5.61, 15.5], [5.7, 3.22, 15.52], [3.4, 0.0, 15.52], [3.43, 2.42, 15.53], [6.83, 2.42, 17.48], [2.3, 3.22, 17.49], [6.79, 0.0, 17.49], [2.33, 5.61, 17.51], [3.42, 2.4, 19.46], [3.4, 0.0, 19.47], [5.7, 3.22, 19.47], [5.74, 5.64, 19.49], [2.34, 5.64, 21.44], [6.79, 0.0, 21.45], [2.3, 3.22, 21.45], [6.81, 2.4, 21.47], [5.72, 5.61, 23.41], [5.7, 3.22, 23.43], [3.4, 0.0, 23.43], [3.43, 2.42, 23.44], [6.85, 2.45, 25.38], [2.35, 3.15, 25.48], [0.08, 0.02, 25.46], [2.28, 5.55, 25.4], [3.48, 2.31, 27.42], [6.04, 12.81, 27.42], [5.68, 3.26, 27.36], [5.52, 5.66, 27.56], [1.95, 5.51, 29.16], [3.09, 12.62, 29.65], [2.34, 3.19, 29.4], [6.98, 2.15, 29.09], [3.46, 12.13, 7.59], [3.11, 9.84, 8.2], [7.68, 6.82, 8.17], [8.0, 8.9, 7.25], [4.71, 8.85, 9.6], [7.11, 9.46, 9.39], [4.54, 6.43, 9.59], [6.91, 11.95, 9.6], [8.05, 8.83, 11.54], [8.0, 6.42, 11.55], [3.54, 9.66, 11.56], [3.54, 12.08, 11.58], [6.95, 12.07, 13.52], [4.61, 6.43, 13.54], [6.91, 9.65, 13.54], [4.63, 8.83, 13.55], [3.54, 12.05, 15.5], [3.52, 9.65, 15.52], [8.0, 6.43, 15.52], [8.04, 8.85, 15.53], [4.65, 8.85, 17.48], [6.91, 9.65, 17.49], [4.61, 6.43, 17.49], [6.93, 12.05, 17.51], [8.03, 8.83, 19.46], [8.0, 6.43, 19.47], [3.52, 9.65, 19.47], [3.56, 12.07, 19.49], [6.95, 12.07, 21.44], [4.61, 6.43, 21.45], [6.91, 9.65, 21.45], [4.63, 8.83, 21.47], [3.54, 12.05, 23.41], [3.52, 9.65, 23.43], [8.0, 6.43, 23.43], [8.04, 8.85, 23.44], [4.61, 8.81, 25.33], [6.83, 9.68, 25.32], [4.56, 6.39, 25.43], [7.01, 12.04, 25.38], [7.89, 8.77, 27.22], [7.75, 6.4, 27.19], [3.36, 9.57, 27.25], [3.77, 11.98, 27.37], [7.47, 12.05, 29.18], [4.06, 6.46, 29.71], [7.02, 9.62, 29.34], [4.42, 8.9, 29.24], [5.03, 8.56, 42.93], [3.01, 7.85, 43.16], [3.01, 7.85, 40.78], [5.03, 8.56, 40.84], [5.03, 8.56, 38.58], [3.01, 7.84, 38.58], [3.01, 7.84, 36.3], [5.03, 8.56, 36.39], [5.04, 8.57, 34.16], [3.02, 7.85, 34.08], [3.04, 7.89, 31.97], [5.06, 8.56, 31.96], [6.32, 11.42, 42.93], [4.3, 10.7, 43.16], [4.3, 10.7, 40.78], [6.32, 11.42, 40.84], [6.33, 11.42, 38.58], [4.3, 10.7, 38.58], [4.31, 10.7, 36.3], [6.32, 11.42, 36.36], [6.33, 11.43, 34.11], [4.3, 10.71, 34.05], [4.31, 10.64, 31.91], [6.3, 11.39, 31.89], [2.28, 9.99, 42.93], [7.05, 9.27, 43.16], [7.05, 9.28, 40.78], [2.28, 9.99, 40.84], [2.28, 9.99, 38.58], [7.05, 9.27, 38.58], [7.06, 9.28, 36.33], [2.29, 9.99, 36.36], [2.27, 10.01, 34.13], [7.06, 9.28, 34.14], [7.08, 9.22, 31.99], [2.28, 9.98, 31.82], [5.19, 1.42, 42.93], [3.17, 0.7, 43.16], [3.17, 0.7, 40.78], [5.19, 1.42, 40.84], [5.19, 1.41, 38.58], [3.17, 0.7, 38.58], [3.17, 0.7, 36.25], [5.19, 1.41, 36.34], [5.22, 1.4, 34.07], [3.17, 0.7, 34.01], [3.19, 0.64, 31.91], [5.19, 1.42, 31.82], [3.58, 12.85, 42.93], [8.35, 12.13, 43.16], [8.35, 12.13, 40.78], [3.58, 12.85, 40.84], [3.58, 12.85, 38.58], [8.35, 12.13, 38.58], [8.35, 12.15, 36.29], [3.58, 12.85, 36.32], [3.56, 12.84, 34.06], [8.34, 12.13, 34.04], [8.32, 12.09, 31.86], [3.58, 12.82, 31.61], [6.49, 4.27, 42.93], [4.47, 3.56, 43.16], [4.47, 3.56, 40.78], [6.49, 4.27, 40.84], [6.49, 4.27, 38.58], [4.47, 3.56, 38.58], [4.47, 3.56, 36.27], [6.48, 4.27, 36.35], [6.52, 4.27, 34.09], [4.47, 3.56, 34.02], [4.48, 3.59, 31.94], [6.49, 4.29, 31.78], [2.44, 2.84, 42.93], [0.42, 2.13, 43.16], [0.42, 2.13, 40.78], [2.44, 2.84, 40.84], [2.45, 2.84, 38.58], [0.42, 2.13, 38.58], [0.42, 2.12, 36.26], [2.45, 2.85, 36.3], [2.42, 2.85, 34.07], [0.43, 2.13, 34.03], [7.19, 2.16, 31.86], [2.49, 2.84, 31.48], [7.78, 7.13, 42.93], [5.76, 6.42, 43.16], [5.76, 6.42, 40.78], [7.78, 7.13, 40.84], [7.78, 7.13, 38.58], [5.76, 6.42, 38.58], [5.76, 6.42, 36.31], [7.78, 7.13, 36.37], [7.8, 7.12, 34.14], [5.76, 6.41, 34.07], [5.78, 6.44, 31.98], [7.79, 7.15, 31.82], [3.74, 5.7, 42.93], [1.72, 4.99, 43.16], [1.72, 4.99, 40.78], [3.74, 5.7, 40.84], [3.74, 5.7, 38.58], [1.72, 4.99, 38.58], [1.71, 4.98, 36.28], [3.74, 5.69, 36.34], [3.73, 5.69, 34.1], [1.73, 4.99, 34.06], [1.7, 5.09, 31.89], [3.79, 5.73, 31.71]], "largest_force_eV_per_A": 0.069}, "notes_on_the_results": {"known_limit": "Against measurements of liquid metals on crystals with a gap, this method's works of separation did worse than predicting no change. They are those of ideal, clean faces, and can be many times the measured ones, above all on diamond, SiC and nitrides. Our DFT code often warns that a k-mesh, which is shifted off Γ, lacks the crystal's symmetry. For 107 bulk crystals with that warning, the HSE06 gaps were within 0.1 eV of VASP's. Its effect on the slabs is untested. "}, "run_times": ["structure search with the learned potential PET-MAD and D3 (204 atoms): 267 s on 16 vCPUs (AMD EPYC).", "r²SCAN+rVV10 potentials and edges of a bulk crystal in our DFT code (8 atoms): 7 s on 16 vCPUs (AMD EPYC).", "HSE06 band edges of a bulk crystal in our DFT code (8 atoms): 14 s on 16 vCPUs (AMD EPYC).", "r²SCAN+rVV10 relaxation of a slab in our DFT code, 3 runs (96 to 204 atoms): 127 to 1,869 s each on 16 vCPUs (AMD EPYC).", "r²SCAN+rVV10 single point of a slab in our DFT code (204 atoms): 650 s on 60 vCPUs (Intel Xeon).", "r²SCAN+rVV10 single point of a slab in our DFT code, 2 runs (96 to 108 atoms): 176 to 278 s each on 16 vCPUs (AMD EPYC)."]}